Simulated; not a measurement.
{"formula": "Cm2TeS2", "space_group": "P-3m1", "property": "orbital make-up of the electronic states", "method": {"name": "r²SCAN+rVV10, with Löwdin's projections of the states", "program": "our DFT code", "known_error": "In our tests on 61 crystals, our DFT code and VASP agreed within 0.05 eV on a centre and 1 point on a share nine times in ten, but another choice of orbitals often changes a share by 10 to 60% of itself, and typically moves a centre by 0.1 eV, or by 0.3 for an early metal's d and 0.7 for a metal's p."}, "notes": ["Our DFT code projects the states on free atoms' orbitals, made orthogonal by Löwdin's method, and our own script averages over energy, so counts and shares are approximate.", "A shell's centre is the mean energy of the middle 80% of its filled states, over all its element's atoms, and its marks are the means around their 10% and 90% points. Its count includes its share of the bonds, so a formally empty shell has one too.", "Energies are from the valence-band top, and states are counted down to −12 eV, or −17 for Cm 6d, Te 5s, Te 5p and S 3p. A shell may have gaps between its marks, so its centre is a mean and needn't be a level. Weight in a distant band can pull a mark far out, and the centre too.", "In reality the 5f states of Cm are much changed by spin–orbit coupling and by correlation, which are left out, so their figures are only a rough guide.", "The shares of the highest filled and the lowest empty state are means over any states that are degenerate with them. Those within 0.3 eV can differ, since a flatter band nearby can outweigh that state.", "The rest of the states lies in shells that aren't named, such as most elements' outer s, or in no orbital, as between the atoms. Most metals' empty p shells aren't projected on, so their neighbours' counts and shares take in part of that weight.", "The d shell of Cm is wide enough to take in part of the neighbours' states, so its weight in the filled states can be too high.", "These states are calculated without spin–orbit coupling, which would split Te 5p.", "The remaining notes are on the crystal's structure and ground state.", "Rough estimates, from structures that learned potentials relaxed, put some other structures of this formula higher, and DFT didn't calculate them.", "Nearly all the compounds of Cm from which the hull is built are copies of like elements' compounds, so a missing competing phase is likelier than usual.", "The gap in r²SCAN+rVV10 is typically 20 to 30% too narrow, by our tests.", "With spin–orbit coupling a gap in r²SCAN+rVV10 is usually too narrow, so it needn't be nearer the real one than the gap without.", "r²SCAN+rVV10 can choose the wrong magnetic order, or give one to a crystal that really has none."], "values": {"filled_shells": {"Cm 6d": {"electrons_per_atom": 1.9, "centre_eV": null, "lower_mark_eV": null, "upper_mark_eV": -1.1}, "Cm 5f": {"electrons_per_atom": 7.1, "centre_eV": -2.8, "lower_mark_eV": -3.3, "upper_mark_eV": -2.1}, "Te 5s": {"electrons_per_atom": 1.7, "centre_eV": -10.19, "lower_mark_eV": -10.3, "upper_mark_eV": -9.7}, "Te 5p": {"electrons_per_atom": 4.6, "centre_eV": -1.66, "lower_mark_eV": -3.3, "upper_mark_eV": -0.6}, "S 3p": {"electrons_per_atom": 4.6, "centre_eV": -2.57, "lower_mark_eV": -4.0, "upper_mark_eV": -0.9}}, "shares_within_0.3_eV_of_the_valence_band_top_percent": {"Te 5p": 46, "S 3p": 37, "Cm 5f": 10, "Cm 6d": 5, "the rest": 2}, "shares_within_0.3_eV_of_the_conduction_band_bottom_percent": {"Cm 5f": 59, "Cm 6d": 32, "S 3p": 2, "Te 5p": 1, "the rest": 7}, "shares_of_the_highest_filled_state_percent": {"S 3p": 49, "Te 5p": 35, "Cm 5f": 11, "Cm 6d": 3, "the rest": 2}, "shares_of_the_lowest_empty_state_percent": {"Cm 6d": 50, "Cm 5f": 30, "S 3p": 3, "Te 5p": 1, "the rest": 16}}, "structure": {"cell": {"a": 4.557, "c": 7.66}, "sites": [["Cm", "2d", "1/3", "2/3", 0.2664], ["Te", "1a", 0, 0, 0], ["S", "2d", "1/3", "2/3", 0.6346]], "relaxed_in": "r²SCAN+rVV10", "starting_structure": "a guess, made by putting other elements into another crystal's structure, with its cell estimated from like compounds, by learned potentials and a fit to DFT's volumes"}, "ground_state": {"method": "r²SCAN+rVV10", "program": "our DFT code", "energy_above_hull_meV_per_atom": 0, "magnetic_order": "antiferromagnetic"}, "notes_on_the_results": {"notes": ["Part of Cm 6d lies far down, among the s bands, which pull its lower mark down to −11.5 eV, and can pull its centre too, which comes out at −3.70 eV, so neither is given as a value."]}, "run_times": {"this_property": ["Our DFT code, r²SCAN+rVV10 single point with density of states (10 atoms, 96 k-points, 672-point k-mesh for the density of states, spin-polarised): 23 s on 16 vCPUs (AMD EPYC)."]}}